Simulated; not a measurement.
{"series": "The (110) films of MoSi2 (C11b), with O on the upper face", "what_changes": "the thickness", "about": "These values are gathered from the members' own records, and the series may have further members that aren't given here. A pair of members is compared in the methods that have both. The methods disagree on it if two put it in opposite orders, each by more than any stated margin, and it's otherwise too close to tell if one is within that margin. Signs are counted likewise. A percentage is null where the mean size is within the margin. Agreement between methods doesn't show that they're right.", "quantities": [{"quantity": "the ballistic conductance per area along [1-1-1], in 1/(fΩ m²)", "methods_and_checks": [{"for": ["0.68 nm, of Mo3OSi6", "1.13 nm, of Mo5OSi10"], "about": "Plane-wave DFT in VASP, for perfect, free-standing cuts through the crystal, relaxed in r²SCAN, and scaled to each other method's lattice. The cover has one atom in each repeat of the bare film, or 5.6 per nm². It's perfectly ordered, so it changes the bands but scatters nothing. Its atoms lie 4.5 Å apart, in rows that are 3.9 Å apart and run at 60° to [1-1-1] and 60° to [1-10]. Sizes are nominal. The ballistic conductance counts the open channels at 300 K, and isn't a resistivity. It hasn't been checked against measurements."}, {"for": ["1.81 nm, of Mo8OSi16", "2.94 nm, of Mo13OSi26"], "about": "Plane-wave DFT in VASP, for perfect, free-standing cuts through the crystal, relaxed in r²SCAN, and scaled to each other method's lattice. The cover has one atom in each repeat of the bare film, or 5.6 per nm². It's perfectly ordered, so it changes the bands but scatters nothing. Its atoms lie 4.5 Å apart, in rows that are 3.9 Å apart and run at 0° to [1-1-1] and 60° to [1-10]. Sizes are nominal. The ballistic conductance counts the open channels at 300 K, and isn't a resistivity. It hasn't been checked against measurements."}], "members": [{"member": "0.68 nm, of Mo3OSi6", "r²SCAN": 0.381, "PBEsol": 0.427, "RPBE": 0.388}, {"member": "1.13 nm, of Mo5OSi10", "r²SCAN": 0.249, "PBEsol": 0.29, "RPBE": 0.263}, {"member": "1.81 nm, of Mo8OSi16", "r²SCAN": 0.21, "PBEsol": 0.254, "RPBE": 0.231}, {"member": "2.94 nm, of Mo13OSi26", "r²SCAN": 0.195, "PBEsol": 0.221, "RPBE": 0.205}], "agreement": {"margin": 0.004, "all methods": {"on_each_member's_sign": {"agree": 4, "disagree": 0}, "on_each_pair's_order": {"agree": 6, "disagree": 0}}, "PBEsol against r²SCAN": {"on_each_member's_sign": {"agree": 4, "disagree": 0}, "on_each_pair's_order": {"agree": 6, "disagree": 0}, "mean_difference": 0.0392, "mean_absolute_difference_as_percent_of_the_mean_size": 15.2, "mean_absolute_difference_in_changes_between_members_as_percent_of_their_mean_size": 10.6}, "RPBE against r²SCAN": {"on_each_member's_sign": {"agree": 4, "disagree": 0}, "on_each_pair's_order": {"agree": 6, "disagree": 0}, "mean_difference": 0.013, "mean_absolute_difference_as_percent_of_the_mean_size": 5.0, "mean_absolute_difference_in_changes_between_members_as_percent_of_their_mean_size": 7.7}}}, {"quantity": "the ballistic conductance per area along [1-10], in 1/(fΩ m²)", "methods_and_checks": [{"for": ["0.68 nm, of Mo3OSi6", "1.13 nm, of Mo5OSi10"], "about": "Plane-wave DFT in VASP, for perfect, free-standing cuts through the crystal, relaxed in r²SCAN, and scaled to each other method's lattice. The cover has one atom in each repeat of the bare film, or 5.6 per nm². It's perfectly ordered, so it changes the bands but scatters nothing. Its atoms lie 4.5 Å apart, in rows that are 3.9 Å apart and run at 60° to [1-1-1] and 60° to [1-10]. Sizes are nominal. The ballistic conductance counts the open channels at 300 K, and isn't a resistivity. It hasn't been checked against measurements."}, {"for": ["1.81 nm, of Mo8OSi16", "2.94 nm, of Mo13OSi26"], "about": "Plane-wave DFT in VASP, for perfect, free-standing cuts through the crystal, relaxed in r²SCAN, and scaled to each other method's lattice. The cover has one atom in each repeat of the bare film, or 5.6 per nm². It's perfectly ordered, so it changes the bands but scatters nothing. Its atoms lie 4.5 Å apart, in rows that are 3.9 Å apart and run at 0° to [1-1-1] and 60° to [1-10]. Sizes are nominal. The ballistic conductance counts the open channels at 300 K, and isn't a resistivity. It hasn't been checked against measurements."}], "members": [{"member": "0.68 nm, of Mo3OSi6", "r²SCAN": 0.412, "PBEsol": 0.46, "RPBE": 0.407}, {"member": "1.13 nm, of Mo5OSi10", "r²SCAN": 0.263, "PBEsol": 0.309, "RPBE": 0.276}, {"member": "1.81 nm, of Mo8OSi16", "r²SCAN": 0.207, "PBEsol": 0.266, "RPBE": 0.233}, {"member": "2.94 nm, of Mo13OSi26", "r²SCAN": 0.183, "PBEsol": 0.204, "RPBE": 0.186}], "agreement": {"margin": 0.003, "all methods": {"on_each_member's_sign": {"agree": 4, "disagree": 0}, "on_each_pair's_order": {"agree": 6, "disagree": 0}}, "PBEsol against r²SCAN": {"on_each_member's_sign": {"agree": 4, "disagree": 0}, "on_each_pair's_order": {"agree": 6, "disagree": 0}, "mean_difference": 0.0435, "mean_absolute_difference_as_percent_of_the_mean_size": 16.3, "mean_absolute_difference_in_changes_between_members_as_percent_of_their_mean_size": 15.6}, "RPBE against r²SCAN": {"on_each_member's_sign": {"agree": 4, "disagree": 0}, "on_each_pair's_order": {"agree": 6, "disagree": 0}, "mean_difference": 0.00925, "mean_absolute_difference_as_percent_of_the_mean_size": 4.4, "mean_absolute_difference_in_changes_between_members_as_percent_of_their_mean_size": 13.9}}}, {"quantity": "the adsorption energy over half a molecule, in eV", "methods_and_checks": [{"for": ["0.68 nm, of Mo3OSi6", "1.13 nm, of Mo5OSi10"], "about": "Plane-wave DFT in VASP, for perfect, free-standing cuts through the crystal, relaxed in r²SCAN, and scaled to each other method's lattice. The cover has one atom in each repeat of the bare film, or 5.6 per nm². It's perfectly ordered, so it changes the bands but scatters nothing. Its atoms lie 4.5 Å apart, in rows that are 3.9 Å apart and run at 60° to [1-1-1] and 60° to [1-10]. Sizes are nominal. The ballistic conductance counts the open channels at 300 K, and isn't a resistivity. It hasn't been checked against measurements."}, {"for": ["1.81 nm, of Mo8OSi16", "2.94 nm, of Mo13OSi26"], "about": "Plane-wave DFT in VASP, for perfect, free-standing cuts through the crystal, relaxed in r²SCAN, and scaled to each other method's lattice. The cover has one atom in each repeat of the bare film, or 5.6 per nm². It's perfectly ordered, so it changes the bands but scatters nothing. Its atoms lie 4.5 Å apart, in rows that are 3.9 Å apart and run at 0° to [1-1-1] and 60° to [1-10]. Sizes are nominal. The ballistic conductance counts the open channels at 300 K, and isn't a resistivity. It hasn't been checked against measurements."}], "members": [{"member": "0.68 nm, of Mo3OSi6", "r²SCAN": -3.23, "PBEsol": -3.25, "RPBE": -2.82}, {"member": "1.13 nm, of Mo5OSi10", "r²SCAN": -3.22, "PBEsol": -3.25, "RPBE": -2.81}, {"member": "1.81 nm, of Mo8OSi16", "r²SCAN": -3.22, "PBEsol": -3.25, "RPBE": -2.81}, {"member": "2.94 nm, of Mo13OSi26", "r²SCAN": -3.21, "PBEsol": -3.25, "RPBE": -2.8}], "agreement": {"margin": 0.03, "all methods": {"on_each_member's_sign": {"agree": 4, "disagree": 0}, "on_each_pair's_order": {"agree": 0, "disagree": 0, "too_close_to_tell": 6}}, "PBEsol against r²SCAN": {"on_each_member's_sign": {"agree": 4, "disagree": 0}, "on_each_pair's_order": {"agree": 0, "disagree": 0, "too_close_to_tell": 6}, "mean_difference": -0.03, "mean_absolute_difference_as_percent_of_the_mean_size": 0.9, "mean_absolute_difference_in_changes_between_members_as_percent_of_their_mean_size": null}, "RPBE against r²SCAN": {"on_each_member's_sign": {"agree": 4, "disagree": 0}, "on_each_pair's_order": {"agree": 0, "disagree": 0, "too_close_to_tell": 6}, "mean_difference": 0.41, "mean_absolute_difference_as_percent_of_the_mean_size": 12.7, "mean_absolute_difference_in_changes_between_members_as_percent_of_their_mean_size": null}}}]}